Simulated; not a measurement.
{"series": "Adsorption of aldehydes and ketones on amorphous SiO₂ with 2.1 OSiMe₃ and 2.1 OH per nm²", "what_changes": "the groups on the carbonyl", "about": "These values are gathered from the members' own records, and the series may have further members that aren't given here. A pair of members is compared in the methods that have both. The methods disagree on it if two put it in opposite orders, each by more than any stated margin, and it's otherwise too close to tell if one is within that margin. Signs are counted likewise. A percentage is null where the mean size is within the margin. Agreement between methods doesn't show that they're right.", "quantities": [{"quantity": "adsorption energy, in eV", "methods_and_checks": ["Plane-wave PAW DFT, with one adsorbate in a periodic slab's cell. A learned potential proposed the poses, r²SCAN+rVV10 relaxed the best, and the other functionals took its lowest structure, which they relaxed again on metals and left as it was elsewhere, so another form may be lower in them. Each value is for the lowest structure found in which the adsorbate stays whole, counted from the clean slab and the free adsorbate, and is negative for binding. A member that reacted in every start, or in effect in its lowest structure, is missing. Reactions weren't searched for and no barrier was calculated, so a member with no remark on a lower product may be only metastable too. Members can also differ in their cell, as each one's coverage shows, and unlike surfaces in their slab's thickness and in how fully they're ended."], "members": [{"member": "MeCHO", "note": "0.7 per nm²; hydrogen-bonded, reaching below the outermost atoms; counted from a metastable form of the clean slab; the search also met a lower product of a reaction, at -1.87 eV in r²SCAN+rVV10; its class is unchecked against measurements; its own record has a doubt", "r²SCAN+rVV10": -0.62, "rev-vdW-DF2": -0.53, "RPBE-D3": -0.48, "HSE06-D3": -0.6, "ωB97M-V": -0.63}, {"member": "acetone", "note": "0.7 per nm²; hydrogen-bonded, reaching below the outermost atoms; counted from a metastable form of the clean slab; the search also met a lower product of a reaction, at -1.66 eV in r²SCAN+rVV10; its class is unchecked against measurements; its own record has a doubt", "r²SCAN+rVV10": -0.71, "rev-vdW-DF2": -0.61, "RPBE-D3": -0.6, "HSE06-D3": -0.66, "ωB97M-V": -0.73}, {"member": "butanal", "note": "0.7 per nm²; hydrogen-bonded, reaching below the outermost atoms; counted from a metastable form of the clean slab; the search also met a lower product of a reaction, at -1.93 eV in r²SCAN+rVV10; its class is unchecked against measurements", "r²SCAN+rVV10": -0.72, "rev-vdW-DF2": -0.6, "RPBE-D3": -0.61, "HSE06-D3": -0.66, "ωB97M-V": -0.78}, {"member": "benzaldehyde", "note": "0.7 per nm²; hydrogen-bonded, reaching below the outermost atoms; counted from a metastable form of the clean slab; the search also met a lower product of a reaction, at -1.85 eV in r²SCAN+rVV10; its class is unchecked against measurements", "r²SCAN+rVV10": -0.77, "rev-vdW-DF2": -0.63, "RPBE-D3": -0.69, "HSE06-D3": -0.75, "ωB97M-V": -0.82}], "agreement": {"margin": 0.05, "all methods": {"on_each_member's_sign": {"agree": 4, "disagree": 0}, "on_each_pair's_order": {"agree": 3, "disagree": 0, "too_close_to_tell": 3}}, "rev-vdW-DF2 against r²SCAN+rVV10": {"on_each_member's_sign": {"agree": 4, "disagree": 0}, "on_each_pair's_order": {"agree": 3, "disagree": 0, "too_close_to_tell": 3}, "mean_difference": 0.112, "mean_absolute_difference_as_percent_of_the_mean_size": 16.0, "mean_absolute_difference_in_changes_between_members_as_percent_of_their_mean_size": 37.0}, "RPBE-D3 against r²SCAN+rVV10": {"on_each_member's_sign": {"agree": 4, "disagree": 0}, "on_each_pair's_order": {"agree": 4, "disagree": 0, "too_close_to_tell": 2}, "mean_difference": 0.11, "mean_absolute_difference_as_percent_of_the_mean_size": 15.6, "mean_absolute_difference_in_changes_between_members_as_percent_of_their_mean_size": 39.1}, "HSE06-D3 against r²SCAN+rVV10": {"on_each_member's_sign": {"agree": 4, "disagree": 0}, "on_each_pair's_order": {"agree": 4, "disagree": 0, "too_close_to_tell": 2}, "mean_difference": 0.0375, "mean_absolute_difference_as_percent_of_the_mean_size": 5.3, "mean_absolute_difference_in_changes_between_members_as_percent_of_their_mean_size": 32.6}, "ωB97M-V against r²SCAN+rVV10": {"on_each_member's_sign": {"agree": 4, "disagree": 0}, "on_each_pair's_order": {"agree": 4, "disagree": 0, "too_close_to_tell": 2}, "mean_difference": -0.035, "mean_absolute_difference_as_percent_of_the_mean_size": 5.0, "mean_absolute_difference_in_changes_between_members_as_percent_of_their_mean_size": 39.1}}}]}